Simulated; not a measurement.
{"title": "Ordered monolayers of R–Si(OH)₃ (R = undec-10-enyl) on β-Si₃N₄(0001) with 6.0 OH and 6.0 NH per nm²", "method": "Plane-wave PAW DFT in VASP 6.6.1, at 0 K with no vibrations. rev-vdW-DF2 relaxed the structures, and r²SCAN+rVV10, optB88-vdW and BEEF-vdW are single points on those. The three vdW-DFs use VASP's recommended PAW datasets at 500 eV, and r²SCAN+rVV10 harder ones at 600 eV. The single points have real-space projectors, a dipole correction and on a metal a finer mesh of k-points than the relaxations. Smearing is Gaussian, of 0.15 eV on a metal and otherwise 0.03, and energies are extrapolated to none. At each density, rigid molecules with extended chains were packed from random starts, the learned potential PET-MAD-S with D3 relaxed and varied the best of those, and DFT relaxed the lowest few. The free molecule is the lowest of up to four conformers, with its chain extended.", "known_errors": "This kind of calculation missed our marks against measured monolayers, each of which was compared at its measured density, or else at the one with the lowest energy per molecule. For 33 layers the change of work function was off by 0.5 to 0.6 eV (69 to 87%, by the functional), mostly too negative, which is about as poor as guessing one value. Only 8 of those were measured from a clean face, and there rev-vdW-DF2 was off by 0.4 eV (56%). The tilts of 22 were off by 23° (109%), mostly too large. The thicknesses of 13 were off by 18%, and the densities of 18 by 19%, both mostly too small. The energies are unchecked. A second, harder search of 55 random layers found a packing over 0.1 eV lower for 3 of them, by up to 0.3 eV (16%). It moved their changes of work function, which depend strongly on the packing, by about 0.14 eV (12%) on average, and by up to 1.6 eV. Finer k-points moved 16 layers' energies by at most 0.02 eV (0.3% on average). The layer is a perfect crystal with at most three molecules in its cell, on a flat face. So small a cell can space the heads unevenly, which overstates a layer's crowding. A real layer has disordered chains, domains and pinholes, and may rebuild the face, as thiolates do on Cu, Ag and Au by binding adatoms. The search started from the stated form of the head, with acidic protons free to move, so another form may be lower. No barrier to forming the layer, or to its falling apart, was calculated. The energies leave out the entropy that a gas loses on binding, and any solvent, so they don't by themselves say which density forms. Its silanols aren't condensed with each other, as a real silane layer's partly are.", "face": {"name": "β-Si₃N₄(0001) with 6.0 OH and 6.0 NH per nm²", "made": "The slab was cut from the bulk crystal, with five atomic planes. Its lowest layers are held at the bulk's places, and their cut bonds are capped with H. Its top was annealed with the learned potential PET-MAD-S 1.6, and r²SCAN+rVV10 then chose among several forms. It keeps the lattice constants of r²SCAN+rVV10, and was relaxed again in each layer's own cell.", "caveat": "The crystal's own narrow channels run straight through the slab, to its held back. Its lowest empty level lies at its back.", "known_error": "The values are for the face as it was prepared, unless a doubt says otherwise."}, "molecule": {"formula": "C₁₁H₂₄O₃Si", "smiles": "O[Si](O)(O)CCCCCCCCCC=C", "R": "undec-10-enyl"}, "equation": "O–H* + R–Si(OH)₃ → O–Si(OH)₂R* + H₂O", "notation": "* marks what is on the face, and a negative energy is downhill from the clean face and the gas. A tilt is from the face's normal, and the thickness runs from the clean face's highest atom to each molecule's highest, both other than H, and is averaged over the cell's molecules. The change of work function is that of the vacuum level over the face, against that under the slab. It leaves out band bending.", "layers": [{"molecules_per_nm²": 4.0, "area_per_molecule_Å²": 25.0, "molecules_in_the_cell": 2, "k_points": "3×3", "energy_per_area_in_rev-vdW-DF2_eV_per_nm²": -4.2, "tilt_of_each_tail_degrees": [27, 18], "thickness_Å": 14.3, "gauche_bonds_within_the_cell's_tails": 0, "each_molecule's_bonds_to_the_face_Å": ["Si–O 1.63", "Si–O 1.66"], "packings_relaxed_with_the_potential": 80, "DFT's_other_packings_above_it_eV_per_molecule": [0.0, 0.06]}, {"molecules_per_nm²": 2.0, "area_per_molecule_Å²": 50.0, "molecules_in_the_cell": 1, "k_points": "3×3", "energy_per_area_in_rev-vdW-DF2_eV_per_nm²": -2.8, "tilt_of_each_tail_degrees": [69], "thickness_Å": 6.8, "gauche_bonds_within_the_cell's_tails": 0, "each_molecule's_bonds_to_the_face_Å": ["Si–O 1.69"], "packings_relaxed_with_the_potential": 80, "DFT's_other_packings_above_it_eV_per_molecule": [0.01, 0.03]}], "between_the_densities": {"molecules_per_nm²_with_the_lowest_energy_per_molecule": {"rev-vdW-DF2": 2.0, "r²SCAN+rVV10": 2.0, "optB88-vdW": 2.0, "BEEF-vdW": 2.0}, "one_density_is_within_0.05_eV_of_the_lowest_in_every_method": true, "note": "An added molecule's energy is a small difference between two layers, which magnifies their errors several times."}, "structure_of_one_layer": {"molecules_per_nm²": 4.0, "cell_Å": [[6.579, 3.798, 0.0], [-6.579, 3.798, 0.0], [0.0, 0.0, 42.0]], "atoms_Å": ["Si 1.52 2.21 2.20 held", "H 1.97 1.46 1.00 held", "Si 3.91 4.01 2.20 held", "H 4.33 4.77 1.00 held", "Si 1.15 5.18 2.20 held", "H 0.28 5.16 1.00 held", "N 2.19 3.80 2.20 held", "N -0.20 2.39 2.20 held", "H -0.66 2.73 1.36 held", "N -1.97 6.22 2.20 held", "H -2.03 5.66 1.36 held", "N -4.41 2.78 2.20 held", "H -3.89 3.00 1.36 held", "Si -1.52 5.39 3.65 held", "Si -3.91 3.59 3.65 held", "Si -1.15 2.42 3.65 held", "N -2.19 3.80 3.65 held", "N 0.20 5.20 3.65 held", "N 1.97 1.37 3.65 held", "N 4.41 4.82 3.65 held", "Si 1.51 2.20 5.12", "Si 3.92 4.00 5.12", "Si 1.16 5.18 5.10", "N 2.20 3.80 5.13", "N -0.22 2.38 5.11", "N -1.96 6.21 5.11", "N -4.40 2.79 5.11", "Si -1.51 5.37 6.57", "Si -3.92 3.61 6.57", "Si -1.16 2.40 6.59", "N -2.20 3.79 6.63", "N 0.21 5.19 6.55", "N 1.96 1.40 6.61", "N 4.42 4.78 6.60", "Si 1.50 2.22 8.08", "Si 3.91 3.99 8.07", "Si 1.16 5.16 7.99", "N 2.20 3.80 8.18", "N -0.18 2.44 7.99", "H -0.65 2.86 8.80", "N -1.99 6.20 8.01", "H -2.37 5.55 8.70", "N -4.42 2.74 7.95", "H -4.18 3.20 8.83", "O 1.92 1.44 9.48", "O 4.45 4.63 9.49", "O 0.28 5.24 9.41", "H -0.45 5.90 9.34", "Si -2.52 1.83 10.71", "O -1.85 3.26 10.26", "O -4.16 2.02 10.89", "C -1.96 1.32 12.41", "C -2.28 2.48 13.37", "C -2.10 2.20 14.86", "C -2.58 3.40 15.69", "C -2.44 3.24 17.20", "C -3.00 4.44 17.97", "C -2.86 4.31 19.48", "C -3.49 5.47 20.25", "C -3.34 5.32 21.77", "C -4.03 6.40 22.54", "C -3.43 7.32 23.30", "H -2.10 4.11 10.71", "H -4.94 1.71 10.34", "H -2.53 0.42 12.72", "H -0.89 1.05 12.44", "H -1.66 3.36 13.10", "H -3.33 2.80 13.22", "H -1.04 1.98 15.09", "H -2.67 1.30 15.15", "H -3.65 3.59 15.44", "H -2.04 4.31 15.36", "H -1.37 3.10 17.46", "H -2.95 2.32 17.52", "H -2.49 5.36 17.63", "H -4.07 4.57 17.70", "H -3.33 3.36 19.81", "H -1.79 4.22 19.75", "H -4.56 5.55 19.99", "H -3.03 6.42 19.93", "H -3.76 4.34 22.06", "H -2.27 5.29 22.03", "H -5.13 6.44 22.44", "H -4.00 8.09 23.81", "H -2.34 7.34 23.43", "Si -4.56 5.45 11.13", "O -5.20 4.16 11.90", "O -2.87 5.51 11.29", "C -5.30 6.89 12.03", "C -5.09 6.70 13.55", "C -5.50 7.92 14.39", "C -5.28 7.69 15.89", "C -5.73 8.84 16.78", "C -5.49 8.57 18.27", "C -5.98 9.68 19.20", "C -5.69 9.38 20.67", "C -6.24 10.45 21.64", "C -5.80 10.19 23.05", "C -6.53 9.64 24.02", "H -4.86 3.27 11.61", "H -2.52 5.85 12.13", "H -4.82 7.83 11.72", "H -6.37 6.99 11.79", "H -5.64 5.81 13.90", "H -4.02 6.48 13.77", "H -6.56 8.15 14.21", "H -4.93 8.81 14.06", "H -4.20 7.48 16.07", "H -5.81 6.77 16.20", "H -6.80 9.05 16.61", "H -5.20 9.77 16.49", "H -5.99 7.62 18.55", "H -4.41 8.40 18.44", "H -5.50 10.64 18.92", "H -7.06 9.84 19.06", "H -4.60 9.27 20.82", "H -6.13 8.40 20.94", "H -5.88 11.44 21.31", "H -7.34 10.47 21.58", "H -4.75 10.46 23.28", "H -6.12 9.45 25.01", "H -7.57 9.34 23.86"]}, "run_times": ["rev-vdW-DF2 relaxation of a molecule in VASP, with the learned potential PET-MAD-S choosing the steps, 3 runs (39 atoms): 426 to 621 s each on 32 vCPUs (AMD EPYC).", "single points of a molecule in VASP, in rev-vdW-DF2, optB88-vdW, BEEF-vdW (39 atoms): 447 s on 32 vCPUs (Intel Xeon).", "single points of a molecule in VASP, in r²SCAN+rVV10 (39 atoms): 502 s on 32 vCPUs (Intel Xeon).", "rev-vdW-DF2 relaxation of a molecule in VASP, with the learned potential PET-MAD-S choosing the steps (3 atoms): 206 s on 8 vCPUs (AMD EPYC).", "single points of a molecule in VASP, in rev-vdW-DF2, optB88-vdW, BEEF-vdW (3 atoms): 410 s on 8 vCPUs (AMD EPYC).", "single points of a molecule in VASP, in r²SCAN+rVV10 (3 atoms): 295 s on 8 vCPUs (AMD EPYC).", "search over packings with the learned potential PET-MAD-S and D3 (122 atoms): 845 s on 32 vCPUs (AMD EPYC).", "rev-vdW-DF2 relaxation in VASP, with the learned potential PET-MAD-S choosing the steps, 6 runs (86 to 122 atoms): 425 to 653 s each on 32 vCPUs (AMD EPYC, Intel Xeon).", "rev-vdW-DF2 relaxation in VASP, with the learned potential PET-MAD-S choosing the steps, 3 runs (50 atoms): 471 to 871 s each on 16 vCPUs (AMD EPYC, Intel Xeon).", "single points in VASP, in rev-vdW-DF2, optB88-vdW, BEEF-vdW, 2 runs (86 to 122 atoms): 381 to 466 s each on 32 vCPUs (AMD EPYC).", "single points in VASP, in r²SCAN+rVV10, 3 runs (50 to 122 atoms): 387 to 736 s each on 32 vCPUs (AMD EPYC, Intel Xeon).", "single points in VASP, in rev-vdW-DF2, with spin, 2 runs (86 to 122 atoms): 282 to 511 s each on 32 vCPUs (AMD EPYC, Intel Xeon).", "single points in VASP, in rev-vdW-DF2, optB88-vdW, BEEF-vdW (50 atoms): 831 s on 16 vCPUs (AMD EPYC).", "search over packings with the learned potential PET-MAD-S and D3 (86 atoms): 751 s on 16 vCPUs (AMD EPYC)."]}